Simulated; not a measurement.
{"property": "how strain changes a point defect's energies", "host": "rutile SnO2", "formula": "SnO2", "defect": "Zn on a site of Sn paired with a vacancy of O", "symbol": "Zn_Sn–v_O", "method": "Plane-wave PAW DFT, in a supercell of 120 sites with one k-point away from Γ, Gaussian smearing of 0.01 eV and no symmetry, at 0 K and without vibrations, dispersion or spin–orbit coupling. Each charge starts from its own lowest site, structure and spin, which a search of many sites, rebonded shapes and random moves had found in r²SCAN and HSE06, without strain and with an older build. At the charge +2 the start is instead a lower state that another HSE06 run had found. HSE06 relaxed the atoms to 0.005 eV/Å without strain, and to 0.01 at each strain of the series. DD-r²SCAN, r²SCAN and HSEsol each moved the atoms again, without strain. Each method has its own lattice and elastic constants, and its cutoff's middle is 510 eV in HSE06, 570 eV in DD-r²SCAN, 570 eV in r²SCAN and 570 eV in HSEsol. DD-r²SCAN is a dielectric-dependent global hybrid on r²SCAN, whose 24.3% of exact exchange is the inverse of r²SCAN's optical permittivity. G₀W₀ gives only the slope of the host's gap, on r²SCAN's orbitals and lattice and among 4×4×4 k-points, and warned that its gap or screening isn't converged. Each relaxed cell was searched for lower electronic states, with an open shell's net spin held. A strained one starts from the unstrained structure and magnetic order, so another form may come lower under strain. Dipoles come from the stress less the perfect supercell's, averaged over the defect's own symmetry. Charged formation energies have Kumagai and Oba's correction, with r²SCAN's static permittivity and its slope in the strain. Their dipoles take the band edge's own slope, in place of the program's estimated offset.", "known_error": "Against measurements, and as a share of their mean size, HSE06 missed the volumes of 12 dopants in Si, Ge, GaAs and diamond by 20% on average, the pressure shifts of 16 levels in Si, Ge, GaAs and InP by 19%, and the traceless dipoles of 6 defects in Si and diamond by 26%, with every clear sign right. Most of those levels' shifts are largely the band's own. No other host was checked, and so no oxide or nitride.", "definitions": "Strain and stress are positive in tension. The conventional cell's a lies along x and its b in the plane of x and y, and tensors are listed as xx, yy, zz, yz, xz and xy. The elastic dipole is minus the formation energy's slope in the strain, with the atoms' chemical potentials fixed. The relaxation volume is that energy's slope in the pressure, where 1 Å³ is 6.24 meV/GPa. It's the crystal's change of volume at a fixed number of sites. An atom's listed neighbours are only its nearest, and may leave out bonds that are over about a tenth longer. So these volumes and the series leave out the new site that a vacancy's atom may take elsewhere, which its formation volume and enthalpy would include. A charged defect's values depend on where its electrons go, and have the Fermi level tied to the valence band's top unless they name the conduction band. Where a strain splits either edge, dipoles and slopes take its mean, while the series takes the highest valence state and the lowest conduction one. Under biaxial strain the crystal is a film on the named plane with a free face, and under uniaxial stress a bar along the named direction with free sides, both by linear elasticity. Slopes are for the printed orientation under each equivalent plane or direction. The series takes at each sign the one that lowers the energy most, as if the defect could turn. Each charge is oriented and turned by itself, so the difference of two charges' printed slopes needn't be a level's. The values hold only for the printed form and its copies under the host's symmetry. Any form on an unlike site or along an unlike bond wasn't strained, though it can lie close in energy and have slopes of the other sign.", "notes": ["All the methods share a supercell and k-point that needn't have the host's symmetry. Where an unpaired electron has nearly equal orbitals to choose from, that can pick one or turn the dipole.", "r²SCAN has no value for the charge +1, since its spin was shared out differently."], "host_crystal": {"space_group": "P4_2/mnm", "a_b_c_Å": {"HSE06": [4.755, 4.755, 3.188], "DD-r²SCAN": [4.721, 4.721, 3.172], "r²SCAN": [4.76, 4.76, 3.201], "HSEsol": [4.718, 4.718, 3.172]}, "volume_per_atom_Å3": {"HSE06": 12.01, "DD-r²SCAN": 11.78, "r²SCAN": 12.08, "HSEsol": 11.77}, "bulk_modulus_GPa": {"HSE06": 206, "DD-r²SCAN": 227, "r²SCAN": 203, "HSEsol": 220}, "elastic_constants_in_HSE06_GPa": {"C11": 259, "C12": 173, "C13": 155, "C33": 454, "C44": 101, "C66": 206}, "band_gap_eV": {"HSE06": 2.94, "DD-r²SCAN": 4.32, "r²SCAN": 1.78, "HSEsol": 3.08}, "gap_under_pressure_meV_per_GPa": {"HSE06": 55.0, "DD-r²SCAN": 53.7, "r²SCAN": 53.5, "HSEsol": 53.4, "G₀W₀": 69.0}, "dipole_to_add_per_unit_charge_for_the_conduction_band_in_HSE06_eV": [10.5, 10.5, 15.2, 0.0, 0.0, 0.0]}, "states": [{"charge": 2, "net_spin_μB": 0, "structure_in_HSE06": {"point_group_within_0.1_Å": "1", "in_words": "One Zn has 3 O at 1.91 Å and 1 O at 2.08 Å, and lies 0.66 Å from a site of Sn, which in the perfect crystal has 6 neighbours at a mean 2.06 Å. One O lies between the sites, with 1 O at 1.46 Å. A site of O, which in the perfect crystal has 3 neighbours at a mean 2.06 Å, is empty, with 2 Sn at 2.30 Å and 1 Zn at 2.52 Å from its middle. A site of O, which in the perfect crystal has 3 neighbours at a mean 2.06 Å, is empty, with 1 Sn at 2.06 Å, 1 Sn at 2.26 Å and 1 Zn at 2.44 Å from its middle. The host's other largest moves are O by 0.42 Å.", "nearest_atoms_Å": ["Zn -1.40 -0.13 -0.28", "O 0.57 0.21 -0.86", "O 0.39 -0.89 -1.80", "O -2.20 -1.86 -0.20", "O -1.86 0.65 -1.96", "O -1.63 0.66 1.44", "Sn 1.55 1.97 -1.90", "Sn 1.70 2.19 1.50", "Sn -0.93 -0.15 3.09", "Sn 1.77 -2.86 1.37"]}, "Bader_charges_and_volumes_in_HSE06": "Zn +1.38 e and 10.3 Å³; O -0.67 e and 13.2 Å³; the perfect host's O -1.32 e and 13.1 Å³; the perfect host's Sn +2.64 e and 9.8 Å³", "elastic_dipole_eV": {"HSE06": [3.9, -0.4, 10.6, -0.1, -0.6, -8.9], "DD-r²SCAN": [3.1, -1.2, 10.4, -0.3, -0.8, -9.2], "r²SCAN": [2.7, -1.1, 9.5, -0.2, -0.6, -8.5], "HSEsol": [2.8, -1.2, 10.1, 0.0, -0.7, -9.1]}, "relaxation_volume_Å3": {"HSE06": 2.5, "DD-r²SCAN": 1.9, "r²SCAN": 1.9, "HSEsol": 1.8}, "relaxation_volume_with_the_Fermi_level_at_the_conduction_band_Å3": {"HSE06": 20.1, "DD-r²SCAN": 19.1, "r²SCAN": 19.0, "HSEsol": 18.9}, "slopes_of_the_formation_energy": {"meV_per_%_of_biaxial_strain": {"(0 0 1)": {"HSE06": 38, "DD-r²SCAN": 53, "r²SCAN": 50, "HSEsol": 55}}, "meV_per_%_of_strain_under_uniaxial_stress": {"[1 0 0]": {"HSE06": -26, "DD-r²SCAN": -24, "r²SCAN": -21, "HSEsol": -21}, "[0 1 0]": {"HSE06": 42, "DD-r²SCAN": 46, "r²SCAN": 41, "HSEsol": 43}}}}, {"charge": 1, "net_spin_μB": 1, "structure_in_HSE06": {"point_group_within_0.04_Å": "1", "in_words": "One Zn has 4 O at 1.93 to 2.06 Å and 1 O at 2.29 Å, and lies 0.39 Å from a site of Sn, which in the perfect crystal has 6 neighbours at a mean 2.06 Å. A site of O, which in the perfect crystal has 3 neighbours at a mean 2.06 Å, is empty, with 2 Sn at 2.31 Å and 1 Zn at 2.36 Å from its middle. The largest moments, in μB, are 0.86 on O.", "nearest_atoms_Å": ["Zn 0.60 -0.60 0.83", "O 1.32 -1.31 2.47", "O 1.25 -1.24 -0.89", "O 1.70 1.15 0.76", "O -1.12 -1.73 0.76", "O -0.60 0.60 2.36", "Sn -2.22 2.23 -0.81", "Sn 0.50 -0.49 -2.55"]}, "Bader_charges_and_volumes_in_HSE06": "Zn +1.40 e and 10.4 Å³", "elastic_dipole_eV": {"HSE06": [2.7, 3.0, 2.7, 0.7, -0.7, -12.5], "DD-r²SCAN": [2.3, 2.7, 2.4, 0.8, -0.7, -13.2], "HSEsol": [1.8, 2.2, 1.9, 0.7, -0.6, -12.5]}, "relaxation_volume_Å3": {"HSE06": 2.2, "DD-r²SCAN": 1.8, "HSEsol": 1.4}, "relaxation_volume_with_the_Fermi_level_at_the_conduction_band_Å3": {"HSE06": 11.0, "DD-r²SCAN": 10.4, "HSEsol": 10.0}, "slopes_of_the_formation_energy": {"meV_per_%_of_biaxial_strain": {"(0 0 1)": {"HSE06": -39, "DD-r²SCAN": -33, "HSEsol": -26}}, "meV_per_%_of_strain_under_uniaxial_stress": {"[1 0 0]": {"HSE06": -5, "DD-r²SCAN": -4, "HSEsol": -2}, "[0 1 0]": {"HSE06": -11, "DD-r²SCAN": -10, "HSEsol": -8}}}}, {"charge": 0, "net_spin_μB": 0, "structure_in_HSE06": {"point_group_within_0.1_Å": "m", "in_words": "One Zn has 5 O at 1.96 to 2.11 Å, and lies 0.25 Å from a site of Sn, which in the perfect crystal has 6 neighbours at a mean 2.06 Å. A site of O, which in the perfect crystal has 3 neighbours at a mean 2.06 Å, is empty, with 1 Zn at 2.29 Å and 2 Sn at 2.30 to 2.31 Å from its middle.", "nearest_atoms_Å": ["Zn 0.54 -0.54 -0.86", "O 1.37 -1.37 -2.43", "O 1.27 -1.27 0.89", "O 1.80 1.09 -0.70", "O -1.08 -1.81 -0.71", "O -0.52 0.53 -2.34", "Sn -2.16 2.16 0.85", "Sn 0.56 -0.56 2.58"]}, "Bader_charges_and_volumes_in_HSE06": "Zn +1.40 e and 10.4 Å³", "elastic_dipole_eV": {"HSE06": [1.5, 1.5, 1.0, -1.0, 1.0, -6.3], "DD-r²SCAN": [1.0, 1.0, 0.7, -1.1, 1.1, -6.6], "r²SCAN": [0.5, 0.5, 0.2, -1.0, 1.0, -5.7], "HSEsol": [0.7, 0.7, 0.3, -1.0, 1.0, -6.5]}, "relaxation_volume_Å3": {"HSE06": 1.1, "DD-r²SCAN": 0.7, "r²SCAN": 0.4, "HSEsol": 0.5}, "slopes_of_the_formation_energy": {"meV_per_%_of_biaxial_strain": {"(0 0 1)": {"HSE06": -23, "DD-r²SCAN": -15, "r²SCAN": -10, "HSEsol": -12}}, "meV_per_%_of_strain_under_uniaxial_stress": {"[1 0 0], [0 1 0]": {"HSE06": -5, "DD-r²SCAN": -3, "r²SCAN": -2, "HSEsol": -2}}}}], "levels": [{"transition": "(+2/+1)", "above_the_valence_band_eV": {"HSE06": 0.5, "DD-r²SCAN": 0.73, "HSEsol": 0.62}, "growth_of_its_distance_from_the_valence_band_meV_per_GPa": {"HSE06": -2, "DD-r²SCAN": -1, "HSEsol": -2}, "growth_of_its_distance_from_the_conduction_band_meV_per_GPa": {"HSE06": 57, "DD-r²SCAN": 54, "HSEsol": 56}}, {"transition": "(+1/0)", "above_the_valence_band_eV": {"HSE06": 0.69, "DD-r²SCAN": 1.34, "HSEsol": 0.6}, "growth_of_its_distance_from_the_valence_band_meV_per_GPa": {"HSE06": -7, "DD-r²SCAN": -7, "HSEsol": -6}, "growth_of_its_distance_from_the_conduction_band_meV_per_GPa": {"HSE06": 62, "DD-r²SCAN": 61, "HSEsol": 59}}], "agreement_of_the_methods": "Each of the defect's volumes and slopes has 3 to 4 methods. Of the 14 that aren't close to zero, they agree on every sign, and their range is a median 22% of the largest size. They agree on the order of the charges' volumes.", "series_in_HSE06": {"hydrostatic_pressure": {"volume_change_%": [-1.5, 0.0, 1.5], "pressure_GPa": [3.22, 0.0, -2.96], "band_gap_eV": [3.117, 2.944, 2.778], "charge_+2": {"change_in_formation_energy_meV": [39, 0, -62], "the_same_at_the_conduction_band_meV": [384, 0, -395], "mean_distance_from_Zn_to_its_4_nearest_O_Å": [1.941, 1.951, 1.96], "mean_distance_from_an_empty_site_of_O_to_its_neighbours_less_any_that_has_left_its_site_Å": [2.295, 2.314, 2.333]}, "charge_+1": {"change_in_formation_energy_meV": [32, 0, -51], "the_same_at_the_conduction_band_meV": [205, 0, -217], "mean_distance_from_Zn_to_its_4_nearest_O_Å": [1.987, 2.001, 2.014], "mean_distance_from_an_empty_site_of_O_to_its_neighbours_Å": [2.304, 2.327, 2.351]}, "charge_0": {"change_in_formation_energy_meV": [13, 0, -30], "mean_distance_from_Zn_to_its_5_nearest_O_Å": [2.033, 2.047, 2.062], "mean_distance_from_an_empty_site_of_O_to_its_neighbours_Å": [2.277, 2.299, 2.321]}, "(+2/+1)_above_the_valence_band_eV": [0.493, 0.5, 0.511], "(+1/0)_above_the_valence_band_eV": [0.666, 0.686, 0.706]}, "biaxial_strain_on_(0 0 1)": {"strain_%": [-2.0, -1.0, 0.0, 1.0, 2.0], "stress_GPa": [-6.99, -3.38, 0.0, 3.14, 6.02], "volume_change_per_unit_strain": 1.32, "band_gap_eV": [3.184, 3.058, 2.944, 2.844, 2.76], "rise_of_the_valence_top_beyond_its_mean_slope_meV": [-8, -2, 0, -2, -9], "charge_+2": {"change_in_formation_energy_meV": [-141, -51, 0, 12, -15], "the_same_at_the_conduction_band_meV": [339, 177, 0, -188, -383], "mean_distance_from_Zn_to_its_4_nearest_O_Å": [1.936, 1.944, 1.951, 1.958, 1.965], "mean_distance_from_an_empty_site_of_O_to_its_neighbours_less_any_that_has_left_its_site_Å": [2.284, 2.299, 2.314, 2.329, 2.343]}, "charge_+1": {"change_in_formation_energy_meV": [20, 25, 0, -53, -131], "the_same_at_the_conduction_band_meV": [260, 139, 0, -153, -315], "mean_distance_from_Zn_to_its_4_nearest_O_Å": [1.976, 1.988, 2.001, 2.014, 2.028], "mean_distance_from_an_empty_site_of_O_to_its_neighbours_Å": [2.29, 2.309, 2.327, 2.346, 2.365]}, "charge_0": {"change_in_formation_energy_meV": [-12, 9, 0, -37, -102], "mean_distance_from_Zn_to_its_5_nearest_O_Å": [2.025, 2.036, 2.047, 2.058, 2.069], "mean_distance_from_an_empty_site_of_O_to_its_neighbours_Å": [2.265, 2.283, 2.299, 2.316, 2.334]}, "(+2/+1)_above_the_valence_band_eV": [0.661, 0.575, 0.5, 0.435, 0.384], "(+1/0)_above_the_valence_band_eV": [0.653, 0.67, 0.686, 0.701, 0.715], "notes": ["At -2%, the two levels of the charge +1 are in reverse order, so it isn't stable at any Fermi level there."]}, "uniaxial_stress_along_[1 0 0]_unless_another_is_named": {"strain_%": [-1.0, 0.0, 1.0], "stress_GPa": [-1.34, 0.0, 1.36], "volume_change_per_unit_strain": 0.27, "band_gap_eV": [2.968, 2.944, 2.923], "charge_+2": {"direction": ["[0 1 0]", null, "[1 0 0]"], "change_in_formation_energy_meV": [-47, 0, -35], "the_same_at_the_conduction_band_meV": [1, 0, -77], "mean_distance_from_Zn_to_its_4_nearest_O_Å": [1.949, 1.951, 1.952], "mean_distance_from_an_empty_site_of_O_to_its_neighbours_less_any_that_has_left_its_site_Å": [2.31, 2.314, 2.316]}, "charge_+1": {"direction": ["[1 0 0]", null, "[0 1 0]"], "change_in_formation_energy_meV": [-1, 0, -17], "the_same_at_the_conduction_band_meV": [23, 0, -38], "mean_distance_from_Zn_to_its_4_nearest_O_Å": [1.998, 2.001, 2.004], "mean_distance_from_an_empty_site_of_O_to_its_neighbours_Å": [2.324, 2.327, 2.332]}, "charge_0": {"change_in_formation_energy_meV": [0, 0, -6], "mean_distance_from_Zn_to_its_5_nearest_O_Å": [2.045, 2.047, 2.049], "mean_distance_from_an_empty_site_of_O_to_its_neighbours_Å": [2.296, 2.299, 2.302]}, "(+2/+1)_above_the_valence_band_eV": [0.545, 0.5, 0.517], "(+1/0)_above_the_valence_band_eV": [0.687, 0.686, 0.697]}}, "run_times": ["HSE06 relaxation and search for lower states of the perfect supercell, in the DFT code (120 atoms): 27 s on one H200.", "HSE06 relaxation and search for lower states, in the DFT code, 3 runs (119 atoms): 24 to 29 s each on one H100.", "HSE06 relaxations and searches for lower states under strain of the perfect supercell, in the DFT code, 3 runs (120 atoms): 38 to 43 s each on one H200.", "HSE06 relaxations and searches for lower states under strain of the perfect supercell, in the DFT code (120 atoms): 67 s on one H100.", "HSE06 relaxations and searches for lower states under strain, in the DFT code, 3 runs (119 atoms): 137 to 182 s each on one H100.", "DD-r²SCAN relaxation and search for lower states of the perfect supercell, in the DFT code (120 atoms): 31 s on one H200.", "DD-r²SCAN relaxation and search for lower states, in the DFT code, 3 runs (119 atoms): 32 to 40 s each on one H100.", "r²SCAN relaxation and search for lower states of the perfect supercell, in the DFT code (120 atoms): 69 s on 8 vCPUs (AMD EPYC).", "r²SCAN relaxation and search for lower states, in the DFT code, 3 runs (119 atoms): 123 to 995 s each on 8 vCPUs (AMD EPYC 9755, Intel Xeon).", "HSEsol relaxation and search for lower states of the perfect supercell, in the DFT code (120 atoms): 30 s on one H200.", "HSEsol relaxation and search for lower states, in the DFT code, 3 runs (119 atoms): 34 to 39 s each on one H100."]}